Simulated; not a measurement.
{"reaction": "MoO2Br2 + SiH3 → MoO2Br + SiH3Br", "what": "Abstraction in the gas: SiH3 takes Br from Mo.", "about": "One reaction of two uncharged molecules in the gas. The first is a precursor for atomic layer or chemical vapour deposition, a fragment of one or the product of its earlier exchanges, and the other a co-reactant, etchant, by-product or radical that it may meet. Such reactions run where doses overlap, and are only analogues of those on a surface. The reaction was listed by rule, so the same pair may react faster in another way, and its molecules may never have been made. Each is taken as a monomer, though some, such as BH3 and many of Al's, dimerise. Formulas show which atoms are joined, and no multiple bonds.", "method": {"program": "PySCF 2.15.1, in Gaussian basis sets with density fitting. Elements beyond Kr have scalar-relativistic core potentials, and lighter ones no relativity.", "search": "The learned potential OrbMol-v2 searched each molecule's shapes, conformers and spins. It sought the path from random guesses with the bonds half made, and by drawing the free molecules together, and followed each saddle down on both sides. Isomers of one complex are taken to interconvert freely.", "structures": "The lowest few forms of each molecule and the lowest path's saddles were relaxed in ωB97X-D3(BJ), in def2-TZVP with def2-SVP on C and H. So were that path's intermediates, and the reactants' complex and the deepest one where the potential binds them by over 34 kJ/mol, in one whole spin. That functional also gave the harmonic vibrations (by finite differences), the dipoles, the Mayer bond orders and the Hirshfeld charges, whose free atoms are spherical, spin-restricted Hartree–Fock ones.", "energies": "Single points on those structures in def2-TZVPD, with no counterpoise correction. ωB97M-V is the main method, and each molecule has the spin that is lowest in it. Open shells are unrestricted, and so is a singlet saddle, pair's complex or molecule with a partly filled d shell, where ωB97X-D3(BJ) finds that lower. Those states were tested for stability only in that functional, from which the others start. The d⁰ molecules of Cr, Ru and Os were tested too, unless a doubt says otherwise, but are taken as open shells only where all four functionals prefer that by 8 kJ/mol or more, since exact exchange favours it. Other singlet molecules are restricted and untested. r²SCAN has no exact exchange, and usually puts barriers too low. Spin–orbit coupling is left out, but for the levels of free O, OH and halogen atoms, which are from separate first-order PBE0 runs in our DFT code.", "CCSD(T)": "On restricted Hartree–Fock orbitals with a frozen core, in def2-TZVPP, plus MP2's change on going to def2-QZVPP. It isn't extrapolated to a complete basis. Transition metals' outer s and p shells, and the d shells of Ga to Br and In to I, are correlated in these valence bases with no counterpoise correction, which overbinds their saddles and complexes (by up to 26 kJ/mol, or 39%, in a few tests in MP2).", "thermal_terms": "Ideal gases at 1 bar, of rigid rotors with unscaled harmonic vibrations, each in one conformer. The entropy of modes under about 100 cm⁻¹ is damped by Grimme's formula. All the methods share these terms.", "rates": "Transition-state theory from the free reactants over each saddle, with Eckart's tunnelling. That is in series with their meeting, as hard spheres 5 Å across, and with the products' parting, by detailed balance with such a meeting (or for a single product, with its falling apart at kT/h). They're forward rates, in the limit of high pressure, with any complex in a steady state. An error of 10 kJ/mol changes one eightfold at 300 °C. The shared entropies' error can be tenfold too, and isn't in the spread."}, "known_errors": ["Against measurements on small molecules, ωB97M-V missed three of our five marks. Its reaction enthalpies are off by 7 kJ/mol on average (8%) in 27 cases with no transition metal, which passed, and by 20 (24%) in 14 with one, which missed. Its 16 rates of abstraction are off threefold on average, which passed. Its 12 other rates are off twentyfold, and their changes between like cases by 106%, which missed. The worst are its only two of transition metals: Ti(NMe2)4 with NH3 is ten million times too slow, for no known reason, and Fe(CO)4 with H2, which changes spin, 20,000 times too fast. Its 20 activation energies are off by 7 kJ/mol (42%), which missed. In that order CCSD(T), which lacks that Ti case, is off by 6%, 16%, elevenfold, eightfold and 21%. Four more cases have no calculated rate. Nearly all the rates are of silanes and germanes, and none is of Mo, W, Ru, Rh or Ir, nor of an exchange between centres, a silylation, an addition to an oxo or a transfer of O.", "In 47 random cases with a rate, most of them small, a separate search from other random starts gave one over ten times higher in 1 (2%), by 300,000 times, and over ten times lower in 2.", "DFT refines only the potential's lowest saddle for a stage, unless that fails. "], "molecules": {"MoO2Br2": {"spin": "singlet", "reacting_bonds": ["Mo–Br 2.38 Å, order 1.03"], "charges_e": ["Mo +0.83"], "dipole_D": 1.25, "symmetry_number": 2}, "SiH3": {"spin": "doublet", "dipole_D": 0.01, "symmetry_number": 3}, "MoO2Br": {"spin": "doublet", "charges_e": ["Mo +0.83"], "dipole_D": 2.05, "symmetry_number": 1}, "SiH3Br": {"spin": "singlet", "reacting_bonds": ["Si–Br 2.21 Å, order 1.13"], "charges_e": ["Si +0.31"], "dipole_D": 1.37, "symmetry_number": 3}}, "reaction_enthalpy_at_298_K_kJ_mol": {"ωB97M-V": -55.2, "PW6B95-D3(BJ)": -36.3, "PBE0-D3(BJ)": -28.3, "r²SCAN-D4": -8.1, "CCSD(T)": -34.0, "range": "47.1 kJ/mol, 145% of their mean size", "signs": "agree"}, "of_which_zero_point_kJ_mol": 7.1, "reaction_entropy_at_298_K_J_mol_K": 19.3, "ωB97M-V_reaction_free_energy_at_1_bar_kJ_mol": {"100 °C": -62.5, "200 °C": -64.3, "300 °C": -66.1, "400 °C": -67.9}, "paths": [{"whole_spin": "doublet", "tries": 80, "path": "The lowest found. A lower one may exist.", "stages": [{"no_barrier": "On the potential the free reactants can fall together into the products' complex with no barrier. ωB97X-D3(BJ) single points at 17 places on that approach, from +2 to -128 kJ/mol over those molecules in their lowest spins, show none over 4 kJ/mol, though one between two of them wouldn't show, and that functional and basis tend to bind more than ωB97M-V does."}], "lowest_complexes_found": [{"what": "an intermediate with both the old and the new bonds, off the path that was found", "enthalpy_over_the_free_reactants_at_298_K_kJ_mol": {"ωB97M-V": -118.4, "PW6B95-D3(BJ)": -98.9, "PBE0-D3(BJ)": -91.8, "r²SCAN-D4": -60.5, "range": "57.9 kJ/mol, 63% of their mean size", "signs": "agree"}, "entropy_at_298_K_J_mol_K": -138.2, "parting": ["Mo–Br 2.60 Å, order 0.50"], "forming": ["Si–Br 2.29 Å, order 0.89"], "charge_on_the_first_reactants_atoms_e": -0.2, "spin_on_them": 0.97}]}], "rates": {"no_saddle": "The methods enter only by the reaction's free energy, so their agreement says nothing of the rate's error.", "°C": [100, 200, 300, 400], "log10_rate_constant_cm3_per_molecule_and_s": {"hard spheres": [-9.4, -9.3, -9.3, -9.3]}, "ωB97M-V_log10_chance_per_collision": [0.0, 0.0, 0.0, 0.0], "ωB97M-V_limited_at_300_°C_by": "the reactants' meeting, so this is only a ceiling, and the need to line up can make the real rate far lower"}, "run_times": ["search over shapes, conformers and spins, with the learned potential OrbMol-v2, 4 runs (4 to 5 atoms): 12 to 17 s each on 4 vCPUs (AMD EPYC).", "ωB97X-D3(BJ) relaxations and vibrations, and single points in four functionals, in PySCF (5 atoms): 280 s on 8 vCPUs (AMD EPYC).", "ωB97X-D3(BJ) relaxations and vibrations, and single points in four functionals, in PySCF, 2 runs (4 to 5 atoms): 22 to 60 s each on 4 vCPUs (AMD EPYC).", "ωB97X-D3(BJ) relaxations and vibrations, and single points in four functionals, in PySCF (4 atoms): 415 s on 16 vCPUs (AMD EPYC).", "search for a reaction's path, with the learned potential OrbMol-v2 (9 atoms): 172 s on 16 vCPUs (AMD EPYC).", "ωB97X-D3(BJ) single points along a path, in PySCF (9 atoms): 960 s on 8 vCPUs (AMD EPYC).", "ωB97X-D3(BJ) relaxation of a complex, its vibrations, and single points in four functionals, in PySCF, 2 runs (9 atoms): 1,266 to 2,007 s each on 8 vCPUs (AMD EPYC).", "CCSD(T) in a triple-zeta basis, and MP2 in that and a quadruple-zeta one, in PySCF, 2 runs (4 to 5 atoms): 795 to 796 s each on 8 vCPUs (AMD EPYC).", "CCSD(T) in a triple-zeta basis, and MP2 in that and a quadruple-zeta one, in PySCF, 2 runs (4 to 5 atoms): 16 to 31 s each on 4 vCPUs (AMD EPYC)."]}